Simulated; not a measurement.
{"property": "segregation of a dopant, solute or vacancy to a planar fault", "host": "InSb", "host_structure": "zinc-blende", "fault": "intrinsic stacking fault on (1 1 1)", "guest": "interstitial Na, at a charge of +1", "series": ["Interstitials at the intrinsic stacking fault on (1 1 1) in zinc-blende InSb"], "definition": "A segregation energy is that of the cell with the guest at a site, less that with it at the reference, 9.0 Å from the fault's middle. A negative one means that the fault binds the guest. The cell has a uniform background of opposite charge, and no free carriers. The record is for this charge alone, which needn't be the stable one. The fault is polar: in r²SCAN an electron's potential energy steps by +0.004 eV across it, as the height rises towards the cation face. So a positive guest lies 0.004 eV higher anywhere below the fault, until free carriers screen the step. Its energies are shifted to count from the crystal on the other side, with the repeated cell's own field taken out. Every method takes r²SCAN's step, so they agree more than they otherwise would. ", "method": "r²SCAN in VASP 6.6.1, with plane waves and PAW, in a fixed periodic cell of 120 sites, in which the faults lie 19 Å apart and the guest 16.1 Å from its images. The learned potential PET-MAD, which knows no charge, relaxed 20 starts, in the empty spheres and bonds near the fault and far from it. r²SCAN relaxed every atom from 19 starts, among them the potential's lowest forms, shaken and without symmetry. It took the PAW files Sb_GW, In and Na_pv, and our own optimiser moved the atoms. Any Bader charges are critic2's, on VASP's grid, and any moments are within the PAW spheres. The plane waves had a cutoff of 350 eV, with Gaussian smearing of 0.01 eV, and energies are taken to zero width. The k-mesh was 2×2×1, shifted off Γ. Each final structure was run with and without spin, unless it had closed shells and a gap of over 0.4 eV, and the lower state kept. HSE06 and PBEsol repeated the main sites as single points on r²SCAN's structures, at 350 and 350 eV. The structures were scaled by 0.996 for PBEsol, which brings the pure host to that functional's own volume. HSE06 began from r²SCAN's spin, at the one k-point (¼, ¼, ¼) and with a coarser grid for the orbitals, and its energies add r²SCAN's change from those to its own mesh and grid. There is no spin–orbit coupling, and no vibration or temperature. Neighbours are listed out to 3.47 Å, or to 1.22 times the nearest one's distance if that is more. The clean fault's and the perfect crystal's values are from smaller cells, with their own meshes and cutoffs. VASP's warning BRMIX is harmless where it comes from starting a charged cell with neutral atoms' densities.", "known_errors": "No segregation energy has been checked against a measurement. Wider or longer cells moved ten guests' energies by 0.003 eV (3%) on average, and at most by 0.019. A search with about three times the starts, and harder shakes, changed one of 32 cases drawn at random by over 0.01 eV: an interstitial H, by 0.08. None of those guests had a lone pair. Any checks and tests that are quoted were made in another program, our DFT code, on like cells. On 33 cases in semiconductors, the two programs' segregation energies differed on average by 0.005 eV (2%) in r²SCAN and 0.004 (2%) in HSE06, and at most by 0.04 of 1.5 eV.", "segregation_energy_on_the_lowest_site_found_in_the_fault's_own_layers_eV": {"r2SCAN": -0.217, "HSE06": -0.215, "PBEsol": -0.216}, "agreement": "The methods agree on the sign. They span 0.002, or 1% of their mean size.", "sites": [{"height_ang": 1.81, "segregation_energy_eV": {"r2SCAN": -0.217, "HSE06": -0.215, "PBEsol": -0.216}, "r2SCAN": {"neighbours_ang": "3 Sb at 3.133, 3 In at 3.144, 3 Sb at 3.493, 3 In at 3.671", "bader_charge_e": 0.8, "gap_on_a_mesh_that_misses_the_band_edges_eV": 1.23}}, {"height_ang": 5.23, "segregation_energy_eV": {"r2SCAN": -0.011}, "r2SCAN": {"neighbours_ang": "2 In at 3.024, 2 In at 3.029, 2 Sb at 3.273, 2 Sb at 3.277, 2 Sb at 3.282", "bader_charge_e": 0.8, "gap_on_a_mesh_that_misses_the_band_edges_eV": 1.22}}, {"height_ang": -5.23, "segregation_energy_eV": {"r2SCAN": 0.038}, "r2SCAN": {"neighbours_ang": "3 Sb at 2.940, 1 Sb at 2.952, 2 In at 3.331, 1 In at 3.334, 3 In at 3.348", "bader_charge_e": 0.8, "gap_on_a_mesh_that_misses_the_band_edges_eV": 1.23}}, {"height_ang": -6.17, "segregation_energy_eV": {"r2SCAN": -0.005}, "r2SCAN": {"neighbours_ang": "2 In at 3.024, 2 In at 3.030, 1 Sb at 3.268, 2 Sb at 3.275, 2 Sb at 3.279, 1 Sb at 3.290", "bader_charge_e": 0.8, "gap_on_a_mesh_that_misses_the_band_edges_eV": 1.22}}, {"height_ang": 9.01, "role": "the reference", "stands_at_eV": 0.0, "r2SCAN": {"neighbours_ang": "4 In at 3.025, 4 Sb at 3.275, 2 Sb at 3.280", "bader_charge_e": 0.8, "gap_on_a_mesh_that_misses_the_band_edges_eV": 1.22}}, {"height_ang": -9.01, "segregation_energy_eV": {"r2SCAN": 0.049}, "r2SCAN": {"neighbours_ang": "4 Sb at 2.942, 6 In at 3.337", "bader_charge_e": 0.8, "gap_on_a_mesh_that_misses_the_band_edges_eV": 1.22}}], "clean_fault_r2SCAN": {"energy_mJ_per_m2": 34.8, "expansion_along_the_normal_ang": 0.02, "volume_for_each_site_ang3": 35.42}, "perfect_crystal_r2SCAN": {"space_group": "F-43m (216)", "unstrained_cell_to_which_the_indices_refer": {"a_ang": 6.566, "b_ang": 6.566, "c_ang": 6.566, "alpha": 90.0, "beta": 90.0, "gamma": 90.0}, "bulk_modulus_at_fixed_shape_and_sites_GPa": 43, "unstrained_gap_on_its_own_denser_mesh_eV": 0.0}, "structures_r2SCAN": {"about": "The atoms are those nearest the guest, in Å from it, with z along the fault's normal.", "cell_ang": [[13.928, -8.041, 0.0], [0.0, 16.083, 0.0], [0.0, 0.0, 18.974]], "at_a_height_of_1.81_ang": ["Na 0.000 0.000 0.000", "Sb 2.364 -1.365 1.535", "Sb -2.367 -1.364 1.535", "Sb -0.003 2.732 1.535", "In 2.446 -1.414 -1.375", "In -0.004 2.827 -1.374", "In -2.451 -1.413 -1.373", "Sb 2.300 1.331 -2.263", "Sb -0.003 -2.660 -2.264", "Sb -2.307 1.331 -2.263", "In 2.339 1.353 2.482", "In -0.001 -2.703 2.483", "In -2.344 1.353 2.483"], "at_the_reference": ["Na 0.000 0.000 0.000", "In 2.471 1.424 -1.006", "In 0.000 -0.004 3.025", "In -2.474 1.425 -1.004", "In 0.000 -2.855 -1.004", "Sb -0.002 2.673 -1.887", "Sb -2.318 -1.340 -1.887", "Sb 2.317 -1.341 -1.888", "Sb 2.318 1.335 1.893", "Sb -2.319 1.335 1.893", "Sb -0.001 -2.680 1.894"]}, "run_times": ["r²SCAN relaxation of the perfect crystal, in VASP (2 atoms): 174 s on 16 vCPUs (AMD EPYC).", "r²SCAN relaxation of a fault, with single points of it and of the perfect crystal, in VASP, 2 runs (10 to 28 atoms): 151 to 492 s each on 32 vCPUs (Intel Xeon).", "a search of a guest's sites and forms on the learned potential PET-MAD (120 atoms): 90 s on 16 vCPUs (Intel Xeon).", "r²SCAN runs of the wide cell without a guest, in VASP, 2 runs (120 atoms): 361 to 1,441 s each on 32 vCPUs (AMD EPYC, Intel Xeon).", "r²SCAN relaxation and single point of a guest at one site, in VASP, 19 runs (121 atoms): 981 to 5,332 s each on 32 vCPUs (AMD EPYC, Intel Xeon).", "HSE06 single points on r²SCAN's structures, in VASP, 2 runs (121 atoms): 970 to 1,490 s each on 32 vCPUs (AMD EPYC).", "PBEsol search for the perfect crystal's volume, in VASP (2 atoms): 21 s on 16 vCPUs (Intel Xeon).", "PBEsol single points on r²SCAN's structures, in VASP, 2 runs (121 atoms): 187 to 197 s each on 32 vCPUs (AMD EPYC, Intel Xeon)."]}